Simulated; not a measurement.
{"series": "Ions by the loss of NMe2 from SiMe(NMe2)ₙ, in the gas", "what_changes": "the number of NMe2 ligands, n", "about": "These values are gathered from the members' own records, and the series may have further members that aren't given here. A pair of members is compared in the methods that have both. The methods disagree on it if two put it in opposite orders, each by more than any stated margin, and it's otherwise too close to tell if one is within that margin. Signs are counted likewise. A percentage is null where the mean size is within the margin. Agreement between methods doesn't show that they're right.", "quantities": [{"quantity": "the threshold at 0 K of dissociative attachment, with the electron on what is lost, in eV", "methods_and_checks": ["A threshold is the least energy that an electron has to bring for the parts at rest, with no barrier or resonance calculated, and a negative one means that the step gives out energy. Single points in PySCF, in a triple-zeta basis with diffuse functions (quadruple zeta for CCSD(T)), on ωB97X-D3(BJ) structures, with a shared spin–orbit shift and, unless the value is vertical, zero-point energy. A member may never have been made. Each ion has the lowest form that any start reached. Other isomers weren't searched for, and may lie lower. Thresholds of attachment aren't checked against measurements."], "members": [{"member": "e⁻ + SiMe(NMe2)2 → SiMe(NMe2) + NMe2⁻", "ωB97M-V": 1.63, "PBE0-D3(BJ)": 1.88, "r²SCAN-D4": 1.86, "B2GP-PLYP-D3(BJ)": 1.8, "CCSD(T)": 1.71}, {"member": "e⁻ + SiMe(NMe2)3 → SiMe(NMe2)2 + NMe2⁻", "ωB97M-V": 3.81, "PBE0-D3(BJ)": 3.55, "r²SCAN-D4": 3.39, "B2GP-PLYP-D3(BJ)": 3.71}], "agreement": {"margin": 0.05, "all methods": {"on_each_member's_sign": {"agree": 2, "disagree": 0}, "on_each_pair's_order": {"agree": 1, "disagree": 0}}, "PBE0-D3(BJ) against ωB97M-V": {"on_each_member's_sign": {"agree": 2, "disagree": 0}, "on_each_pair's_order": {"agree": 1, "disagree": 0}, "mean_difference": -0.005, "mean_absolute_difference_as_percent_of_the_mean_size": 9.4, "mean_absolute_difference_in_changes_between_members_as_percent_of_their_mean_size": 23.4}, "r²SCAN-D4 against ωB97M-V": {"on_each_member's_sign": {"agree": 2, "disagree": 0}, "on_each_pair's_order": {"agree": 1, "disagree": 0}, "mean_difference": -0.095, "mean_absolute_difference_as_percent_of_the_mean_size": 11.9, "mean_absolute_difference_in_changes_between_members_as_percent_of_their_mean_size": 29.8}, "B2GP-PLYP-D3(BJ) against ωB97M-V": {"on_each_member's_sign": {"agree": 2, "disagree": 0}, "on_each_pair's_order": {"agree": 1, "disagree": 0}, "mean_difference": 0.035, "mean_absolute_difference_as_percent_of_the_mean_size": 5.0, "mean_absolute_difference_in_changes_between_members_as_percent_of_their_mean_size": 12.4}}}]}